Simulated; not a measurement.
{"material": "P-4m2 AlInAs₂(112) [zincblende (110)] on Ia-3 Y₂O₃(110)", "family": "junctions of semiconductors and insulators", "design": {"substrate": "Y2O3", "film": "AlInAs2", "fit": 1}, "method": "One abrupt interface between two stoichiometric slabs in vacuum, at 0 K, with the film strained to the substrate. Indices are on the axes of each space group's standard setting. Each crystal was relaxed beforehand in r²SCAN+rVV10 in VASP. The learned potential PET-MAD ranked its faces and endings, and with D3 chose the arrangement, and but for magnetic metals and some other magnets set the film's thinning and inner displacements and each slab's far face, which DFT holds as they are. r²SCAN+rVV10 in our DFT code (PAW, 480 eV, dipole correction) relaxed up to 6 Å on each side of the interface, and the same atoms of each slab alone, for up to three pairs of endings. The values are those of the pair with the highest work of separation less the cost of its two cuts, which is the potential's less what the bare slabs gain in DFT. Band edges are those of the unstrained bulk crystals in HSE06, plus any spin–orbit shift from r²SCAN in VASP, lined up by the atoms' potentials in each slab's middle, and followed to the interface along any field there.", "check_against_measurements": {"summary": "The valence offsets were compared with published measurements on 103 pairs, whatever face was measured, and the conduction offsets on 40, many of them derived from measured gaps. They were 0.91 and 0.93 eV off (root mean square). Half of the valence offsets were within 0.38 eV, but 19 missed by over 1 eV, and the worst by 3.9 eV. Sorted afterwards, those with a face that is said to be made neutral by a partly filled plane, or with a warning of a field, did no better than predicting no change, and those with a gap of over 6 eV were about 1.2 eV off. The work and the dipole are unchecked. About a fifth of the library was added after this comparison: most of its magnets, ordered alloys and semimetals, every crystal of over 24 atoms, and those with Pr, Nd or a noble gas.", "properties": {"valence offset": {"bar": "missed, with a mean error in a change of 0.92 eV, against a bar of 0.35 and 1.76 for predicting no change", "least_change_taken_as_resolved": "0.95 eV"}, "conduction offset": {"bar": "missed, with a mean error in a change of 0.70 eV, against a bar of 0.35 and 1.42 for predicting no change", "least_change_taken_as_resolved": "0.95 eV"}}}, "warnings": ["Only those faces of Y₂O₃ that have small cells were tried, so it may have one of lower energy.", "AlInAs₂ is a small ordered cell, which stands for a crystal whose mixed atoms are usually disordered. Its gap and band edges may differ from a random one's by a few tenths of an eV.", "Nothing tests how far the two crystals would react in time, or whether this interface could be grown. Other faces, endings or oxygen contents can give very different values."], "caution": "Some of these results are doubtful; see the notes after them.", "substrate": {"formula": "Y2O3", "space_group": "Ia-3", "lattice_lengths_A": [10.585, 10.585, 10.585], "face": "(110)", "cells_in_the_ending": 1, "outer_planes_before_relaxing": "Y₃O₃, YO₃ at 0.4 Å, YO₃ at 1.9 Å, Y₃O₂ at 2.2 Å", "on_the_relaxed_bare_face": "each element's outermost atom lies at a depth of 0.0 Å for O and 0.1 Å for Y", "hse06_gap_eV": 5.68, "r2scan_rvv10_gap_without_spin_orbit_coupling_eV": 4.61, "spin_orbit_coupling_included": true, "bare_ionisation_energy_eV": 5.92, "bare_electron_affinity_eV": 0.25}, "film": {"formula": "AlInAs2", "space_group": "P-4m2", "lattice_lengths_A": [4.14, 4.14, 5.898], "face": "(112)", "cells_in_the_ending": 1, "outer_planes_before_relaxing": "AlInAs₂, AlInAs₂ at 2.2 Å", "on_the_relaxed_bare_face": "each element's outermost atom lies at a depth of 0.0 Å for As, 0.7 Å for In and 0.8 Å for Al", "note": "The lattice lengths are the unstrained crystal's, and the bare levels the strained film's.", "hse06_gap_eV": 1.4, "r2scan_rvv10_gap_without_spin_orbit_coupling_eV": 1.22, "spin_orbit_coupling_included": true, "bare_ionisation_energy_eV": 5.49, "bare_electron_affinity_eV": 4.09}, "fit": "3 cells of AlInAs₂(112) on 2 of Y₂O₃(110), with [20-1] along [001], in 158.5 Å² and 332 atoms; the film is strained by +4.4% and +4.0% in the plane and −2.5% along its normal", "values": {"valence_offset_eV": 2.78, "conduction_offset_eV": -1.5, "work_of_separation_J_per_m2": 0.93, "shortest_distance_across_A": 1.78, "interface_dipole_eV": 2.35, "alignment": "straddling (type I), with the lower conduction edge in AlInAs₂ and the higher valence edge in AlInAs₂"}, "standard_errors": {}, "definitions": {"valence_offset_eV": "The film's valence edge less the substrate's.", "conduction_offset_eV": "The film's conduction edge less the substrate's.", "work_of_separation_J_per_m2": "The energy to part the interface into two relaxed slabs, with the film still strained.", "shortest_distance_across_A": "The shortest distance between an atom of the substrate and one of the film.", "interface_dipole_eV": "How far joining raises the film's levels against the substrate's, from where a common vacuum level puts them."}, "search": ["the learned potential PET-MAD, with D3's dispersion, relaxed 64 placings of 2 pairs of endings, and has a work of separation of 0.92 J/m² for this one", "Y₂O₃ ends, before relaxing and in one cell of its face, in Y₃O₃, YO₃ at 0.4 Å, YO₃ at 1.9 Å, Y₃O₂ at 2.2 Å", "AlInAs₂ ends, before relaxing and in one cell of its face, in AlInAs₂, AlInAs₂ at 2.2 Å", "AlInAs₂'s indices are on its ordered cell's axes, and its (112) is the (110) face of its parent zincblende"], "other_endings": ["in the same DFT with Y₂O₃ ending in YO₃, Y₃O₂ at 0.4 Å, O at 0.6 Å, Y₃O₃ at 2.1 Å, which ranks 0.12 J/m² behind: valence offset +3.05 eV, conduction offset −1.23 eV, dipole +2.45 eV and work of separation 0.80 J/m², with a bare ionisation energy of 6.10 eV for Y₂O₃ and Al–O nearest across (its joined cell's furthest atom, of O, moved 0.88 Å)"], "bonding": "shortest distance across 1.78 Å (Al–O, the film's atom first); contacts within 1.17 times their covalent radii and 0.7 Å of both atoms' shortest: Al–O 1.9 per nm² at 1.78–1.82 Å, In–O 1.3 per nm² at 2.21–2.25 Å, As–Y 5.0 per nm² at 2.88–3.19 Å, In–Y 0.6 per nm² at 3.24 Å", "structure": {"cell_A": [[6.111, 8.643, 0.0], [-12.223, 8.643, 0.0], [0.0, 0.0, 53.76]], "symbols": "O Y O O Y Y O O Y O Y O O O Y Y O O O Y O Y O O Y Y O O Y O Y O O O Y Y O O O Y O Y O O Y Y O O Y O Y O O O Y Y O O O Y O Y O O Y Y O O Y O Y O O O Y Y O O O Y O Y O O Y Y O O Y O Y O O O Y Y O O O Y O Y O O Y Y O O Y O Y O O O Y Y O O O Y O Y O O Y Y O O Y O Y O O O Y Y O O O Y O Y O O Y Y O O Y O Y O O O Y Y O O O Y O Y O O Y Y O O Y O Y O O O Y Y O O O Y O Y O O Y Y O O Y O Y O O O Y Y O O O Y As In Al As As In Al As As In Al As As In Al As As In Al As As In Al As As In Al As As In Al As As In Al As As In Al As As In Al As As In Al As As In Al As As In Al As As In Al As As In Al As As In Al As As In Al As As In Al As As In Al As As In Al As As In Al As As In Al As As In Al As As In Al As As In Al As As In Al As As In Al As As In Al As As In Al As As In Al As As In Al As As In Al As", "substrate_atoms": 200, "positions_from_the_learned_potential_A": [[0.86, 4.26, 6.92], [-7.91, 8.86, 7.1], [-8.39, 10.98, 6.98], [-5.57, 14.57, 7.13], [1.54, 2.23, 7.28], [4.61, 6.53, 7.31], [2.45, 6.98, 7.18], [-3.71, 10.61, 7.49], [-1.24, 4.17, 7.46], [-9.96, 8.66, 7.52], [1.72, 5.35, 8.63], [5.25, 7.83, 8.86], [-6.97, 9.46, 8.92], [-8.18, 13.87, 8.9], [-7.81, 11.64, 9.01], [-1.72, 7.27, 8.94], [-5.62, 12.03, 9.16], [2.09, 3.11, 9.2], [-0.47, 5.4, 9.16], [-4.75, 9.9, 9.26], [-0.73, 8.54, 10.57], [4.38, 6.63, 10.69], [2.06, 6.44, 10.65], [-0.46, 2.31, 10.84], [-1.51, 4.33, 10.91], [-7.64, 8.64, 10.92], [-5.64, 14.98, 10.97], [-8.17, 10.86, 11.14], [-10.49, 10.67, 11.14], [-5.37, 8.72, 11.23], [-1.33, 7.42, 12.53], [-5.64, 11.88, 12.61], [-8.17, 14.23, 12.62], [-0.47, 5.26, 12.69], [1.73, 5.68, 12.77], [-4.38, 10.0, 12.77], [2.06, 3.47, 12.86], [0.86, 7.84, 12.93], [-11.36, 9.45, 12.94], [-7.84, 12.02, 13.02], [3.92, 8.64, 14.33], [-4.78, 13.1, 14.4], [-2.33, 6.71, 14.41], [-8.44, 10.48, 14.56], [-7.64, 15.12, 14.65], [1.53, 2.16, 14.65], [-0.73, 2.48, 14.73], [2.33, 6.25, 14.88], [1.73, 8.5, 14.89], [-6.97, 12.97, 14.97], [-4.38, 9.58, 16.27], [2.19, 3.52, 16.35], [-0.86, 5.12, 16.36], [-11.23, 9.5, 16.43], [-1.73, 7.28, 16.52], [-7.84, 11.6, 16.52], [0.47, 7.7, 16.6], [5.12, 7.38, 16.67], [-6.58, 9.72, 16.68], [1.33, 5.54, 16.76], [-6.84, 12.87, 18.07], [1.33, 2.3, 18.15], [-4.05, 10.76, 18.15], [2.58, 6.62, 18.31], [-7.64, 8.64, 18.39], [-1.53, 4.32, 18.39], [-8.69, 10.66, 18.47], [-2.06, 6.52, 18.63], [-7.44, 14.98, 18.63], [0.73, 4.41, 18.71], [-7.46, 11.77, 20.03], [0.46, 7.54, 20.08], [-11.21, 9.91, 20.14], [-6.58, 9.59, 20.16], [-4.4, 10.04, 20.31], [1.74, 5.68, 20.3], [5.13, 7.79, 20.31], [-5.26, 12.19, 20.48], [-8.34, 13.8, 20.38], [-1.74, 7.75, 20.45], [0.89, 4.4, 22.24], [-7.78, 8.75, 21.88], [-8.52, 10.99, 21.86], [-5.41, 14.83, 22.09], [-10.69, 10.72, 22.23], [4.58, 6.53, 22.17], [2.32, 6.88, 22.21], [-3.82, 10.65, 22.49], [-1.38, 4.15, 22.27], [-9.98, 8.59, 22.43], [1.85, 5.56, 23.85], [5.33, 7.98, 23.76], [-6.77, 9.58, 23.62], [-8.37, 13.53, 23.38], [-7.88, 11.5, 23.92], [-1.79, 7.53, 23.85], [-5.68, 11.98, 24.43], [-10.04, 10.72, 24.49], [0.13, 6.89, 24.88], [-4.78, 9.82, 24.24], [-2.2, 12.9, 6.92], [1.26, 8.86, 7.1], [0.77, 10.98, 6.98], [-2.52, 5.92, 7.13], [-1.51, 10.87, 7.28], [-4.56, 6.53, 7.31], [-6.72, 6.98, 7.18], [-0.66, 1.96, 7.49], [-4.3, 12.81, 7.46], [-0.79, 8.66, 7.52], [-7.44, 5.35, 8.63], [-3.91, 7.83, 8.86], [2.2, 9.46, 8.92], [-5.13, 5.23, 8.9], [1.35, 11.64, 9.01], [-4.77, 15.91, 8.94], [-2.56, 3.38, 9.16], [-0.97, 11.75, 9.2], [-3.52, 14.04, 9.16], [-1.69, 1.26, 9.26], [-9.9, 8.54, 10.57], [-4.79, 6.63, 10.69], [-7.11, 6.44, 10.65], [-3.52, 10.95, 10.84], [-4.57, 12.97, 10.91], [1.52, 8.64, 10.92], [-2.58, 6.34, 10.97], [1.0, 10.86, 11.14], [-1.32, 10.67, 11.14], [3.8, 8.72, 11.23], [-4.38, 16.06, 12.53], [-2.58, 3.24, 12.61], [-5.12, 5.59, 12.62], [-3.53, 13.9, 12.69], [-7.44, 5.68, 12.77], [-1.33, 1.36, 12.77], [-0.99, 12.11, 12.86], [-8.31, 7.84, 12.93], [-2.19, 9.45, 12.94], [1.33, 12.02, 13.02], [-5.25, 8.64, 14.33], [-1.73, 4.46, 14.4], [-5.38, 15.36, 14.41], [0.73, 10.48, 14.56], [-4.58, 6.48, 14.65], [-1.53, 10.8, 14.65], [-3.78, 11.13, 14.73], [-6.84, 6.25, 14.88], [-7.44, 8.5, 14.89], [-3.92, 4.33, 14.97], [-1.33, 0.94, 16.27], [-0.86, 12.16, 16.35], [-3.92, 13.77, 16.36], [-2.06, 9.5, 16.43], [-4.78, 15.92, 16.52], [1.33, 11.6, 16.52], [-8.69, 7.7, 16.6], [-4.05, 7.38, 16.67], [2.58, 9.72, 16.68], [-7.84, 5.54, 16.76], [-3.78, 4.23, 18.07], [-1.73, 10.94, 18.15], [-0.99, 2.12, 18.15], [-6.58, 6.62, 18.31], [1.53, 8.64, 18.39], [-4.58, 12.96, 18.39], [0.47, 10.66, 18.47], [-5.12, 15.17, 18.63], [-4.38, 6.34, 18.63], [-2.33, 13.05, 18.71], [-4.39, 3.1, 20.0], [-8.68, 7.54, 20.08], [-2.1, 9.94, 20.12], [2.59, 9.59, 20.14], [-1.32, 1.33, 20.21], [-7.44, 5.67, 20.25], [-4.03, 7.78, 20.37], [-2.18, 3.53, 20.38], [-5.23, 5.12, 20.42], [-4.76, 16.33, 20.48], [-2.25, 13.01, 21.8], [1.31, 8.84, 21.86], [0.7, 11.08, 21.84], [-2.19, 6.22, 22.13], [-1.54, 10.92, 22.16], [-4.57, 6.44, 22.18], [-6.77, 6.76, 22.18], [-0.7, 1.96, 22.27], [-4.4, 12.87, 22.54], [-0.89, 8.75, 22.42], [-7.43, 5.3, 23.74], [-3.94, 7.92, 23.62], [2.33, 9.53, 23.59], [-5.01, 5.27, 24.16], [1.32, 11.6, 23.96], [-4.78, 15.97, 23.91], [-2.67, 3.41, 23.72], [-0.91, 11.85, 24.03], [-3.44, 14.23, 24.0], [-1.8, 1.29, 24.0], [-8.63, 13.08, 46.84], [-0.28, 8.41, 46.15], [3.86, 9.82, 46.08], [-0.8, 3.09, 46.71], [-3.56, 5.09, 44.66], [2.95, 5.85, 44.68], [-1.13, 4.38, 44.64], [0.32, 6.47, 44.5], [-0.53, 2.96, 42.65], [-4.23, 6.59, 42.54], [-0.12, 7.98, 42.54], [-8.88, 12.99, 42.5], [0.48, 6.54, 40.61], [-1.17, 4.41, 40.53], [2.92, 5.81, 40.53], [-3.79, 5.03, 40.46], [-8.7, 13.01, 38.59], [-10.35, 10.88, 38.51], [-4.22, 6.52, 38.51], [-0.75, 2.86, 38.43], [-3.63, 5.09, 36.56], [2.87, 5.84, 36.48], [-1.18, 4.36, 36.48], [0.26, 6.46, 36.41], [-0.59, 2.92, 34.53], [-4.27, 6.55, 34.46], [-10.37, 10.83, 34.46], [-8.93, 12.94, 34.38], [0.42, 6.52, 32.51], [-1.23, 4.39, 32.43], [2.86, 5.79, 32.43], [4.3, 7.89, 32.35], [-8.71, 12.95, 30.56], [-0.24, 7.97, 30.41], [-4.28, 6.47, 30.31], [-0.82, 2.86, 30.3], [-3.73, 5.06, 28.26], [2.84, 5.74, 28.5], [-1.27, 4.33, 28.29], [0.24, 6.35, 28.37], [-0.62, 3.0, 26.29], [3.82, 9.78, 27.19], [-0.02, 7.78, 26.4], [-8.92, 13.0, 26.38], [-6.6, 7.32, 46.84], [1.76, 2.65, 46.15], [-6.32, 12.71, 46.08], [-4.87, 14.61, 46.71], [4.59, 7.97, 44.66], [-7.24, 8.73, 44.68], [-5.2, 15.91, 44.64], [-9.86, 9.35, 44.5], [-4.61, 14.48, 42.65], [3.92, 9.47, 42.54], [-10.31, 10.86, 42.54], [-6.85, 7.23, 42.5], [-9.71, 9.42, 40.61], [-5.24, 15.93, 40.53], [-7.27, 8.69, 40.53], [4.36, 7.91, 40.46], [-6.67, 7.25, 38.59], [-2.2, 13.76, 38.51], [3.92, 9.4, 38.51], [-4.82, 14.39, 38.43], [4.52, 7.97, 36.56], [-7.31, 8.72, 36.48], [-5.26, 15.88, 36.48], [-9.93, 9.34, 36.41], [-4.66, 14.44, 34.53], [3.88, 9.43, 34.46], [-2.22, 13.71, 34.46], [-6.89, 7.17, 34.38], [-9.77, 9.4, 32.51], [-5.3, 15.91, 32.43], [-7.33, 8.67, 32.43], [-5.88, 10.77, 32.35], [-6.72, 7.26, 30.43], [-10.4, 10.87, 30.37], [3.82, 9.45, 30.53], [-4.84, 14.34, 30.39], [4.47, 7.87, 28.74], [-7.4, 8.72, 28.3], [-5.3, 16.02, 28.63], [-9.98, 9.41, 28.21], [-4.78, 14.86, 26.63], [-6.16, 12.68, 26.44], [-10.4, 10.99, 26.21], [-7.11, 7.17, 26.15], [1.55, 10.2, 46.84], [-2.31, 14.17, 46.15], [-4.29, 6.94, 46.08], [-2.84, 8.85, 46.71], [-5.6, 10.85, 44.66], [0.91, 11.61, 44.68], [-3.17, 10.14, 44.64], [-1.71, 12.23, 44.5], [-2.57, 8.72, 42.65], [-6.26, 12.35, 42.54], [-2.16, 13.74, 42.54], [1.3, 10.11, 42.5], [-1.56, 12.3, 40.61], [-3.21, 10.17, 40.53], [0.88, 11.57, 40.53], [-5.82, 10.79, 40.46], [1.48, 10.13, 38.59], [-0.17, 8.0, 38.51], [-6.26, 12.28, 38.51], [-2.78, 8.63, 38.43], [-5.66, 10.85, 36.56], [0.84, 11.6, 36.48], [-3.22, 10.12, 36.48], [-1.78, 12.22, 36.41], [-2.62, 8.68, 34.53], [-6.31, 12.31, 34.46], [-0.18, 7.95, 34.46], [1.26, 10.06, 34.38], [-1.62, 12.28, 32.51], [-3.27, 10.15, 32.43], [0.82, 11.55, 32.43], [-3.85, 5.01, 32.35], [1.38, 10.13, 30.51], [-2.23, 13.74, 30.41], [-6.28, 12.23, 30.37], [-2.86, 8.58, 30.33], [-5.68, 10.82, 28.32], [0.76, 11.58, 28.38], [-3.27, 9.99, 28.33], [-1.87, 12.12, 28.28], [-2.63, 8.65, 26.37], [-4.56, 6.41, 25.99], [-2.5, 14.08, 26.97], [1.31, 9.94, 26.42]], "relaxed_positions_A": [[0.86, 4.26, 6.92], [-7.91, 8.86, 7.1], [-8.39, 10.98, 6.98], [-5.57, 14.57, 7.13], [1.54, 2.23, 7.28], [4.61, 6.53, 7.31], [2.45, 6.98, 7.18], [-3.71, 10.61, 7.49], [-1.24, 4.17, 7.46], [-9.96, 8.66, 7.52], [1.72, 5.35, 8.63], [5.25, 7.83, 8.86], [-6.97, 9.46, 8.92], [-8.18, 13.87, 8.9], [-7.81, 11.64, 9.01], [-1.72, 7.27, 8.94], [-5.62, 12.03, 9.16], [2.09, 3.11, 9.2], [-0.47, 5.4, 9.16], [-4.75, 9.9, 9.26], [-0.73, 8.54, 10.57], [4.38, 6.63, 10.69], [2.06, 6.44, 10.65], [-0.46, 2.31, 10.84], [-1.51, 4.33, 10.91], [-7.64, 8.64, 10.92], [-5.64, 14.98, 10.97], [-8.17, 10.86, 11.14], [-10.49, 10.67, 11.14], [-5.37, 8.72, 11.23], [-1.33, 7.42, 12.53], [-5.64, 11.88, 12.61], [-8.17, 14.23, 12.62], [-0.47, 5.26, 12.69], [1.73, 5.68, 12.77], [-4.38, 10.0, 12.77], [2.06, 3.47, 12.86], [0.86, 7.84, 12.93], [-11.36, 9.45, 12.94], [-7.84, 12.02, 13.02], [3.92, 8.64, 14.33], [-4.78, 13.1, 14.4], [-2.33, 6.71, 14.41], [-8.44, 10.48, 14.56], [-7.64, 15.12, 14.65], [1.53, 2.16, 14.65], [-0.73, 2.48, 14.73], [2.33, 6.25, 14.88], [1.73, 8.5, 14.89], [-6.97, 12.97, 14.97], [-4.38, 9.58, 16.27], [2.19, 3.52, 16.35], [-0.86, 5.12, 16.36], [-11.23, 9.5, 16.43], [-1.73, 7.28, 16.52], [-7.84, 11.6, 16.52], [0.47, 7.7, 16.6], [5.12, 7.38, 16.67], [-6.58, 9.72, 16.68], [1.33, 5.54, 16.76], [-6.84, 12.87, 18.07], [1.33, 2.3, 18.15], [-4.05, 10.76, 18.15], [2.58, 6.62, 18.31], [-7.64, 8.64, 18.39], [-1.53, 4.32, 18.39], [-8.69, 10.66, 18.47], [-2.06, 6.52, 18.63], [-7.44, 14.98, 18.63], [0.73, 4.41, 18.71], [-7.44, 11.76, 20.03], [0.47, 7.53, 20.09], [-11.19, 9.89, 20.13], [-6.57, 9.6, 20.14], [-4.39, 10.05, 20.32], [1.75, 5.68, 20.3], [5.17, 7.77, 20.33], [-5.24, 12.21, 20.52], [-8.32, 13.8, 20.38], [-1.73, 7.77, 20.45], [0.92, 4.41, 22.21], [-7.76, 8.76, 21.86], [-8.52, 10.99, 21.84], [-5.32, 14.81, 22.21], [-10.68, 10.72, 22.22], [4.61, 6.51, 22.17], [2.36, 6.89, 22.2], [-3.8, 10.67, 22.5], [-1.35, 4.16, 22.24], [-9.96, 8.58, 22.43], [1.85, 5.58, 23.85], [5.38, 8.02, 23.7], [-6.76, 9.61, 23.56], [-8.37, 13.53, 23.38], [-7.89, 11.48, 23.92], [-1.81, 7.51, 23.83], [-5.7, 11.99, 24.43], [-10.09, 10.67, 24.48], [0.13, 6.89, 24.86], [-4.79, 9.79, 24.25], [-2.2, 12.9, 6.92], [1.26, 8.86, 7.1], [0.77, 10.98, 6.98], [-2.52, 5.92, 7.13], [-1.51, 10.87, 7.28], [-4.56, 6.53, 7.31], [-6.72, 6.98, 7.18], [-0.66, 1.96, 7.49], [-4.3, 12.81, 7.46], [-0.79, 8.66, 7.52], [-7.44, 5.35, 8.63], [-3.91, 7.83, 8.86], [2.2, 9.46, 8.92], [-5.13, 5.23, 8.9], [1.35, 11.64, 9.01], [-4.77, 15.91, 8.94], [-2.56, 3.38, 9.16], [-0.97, 11.75, 9.2], [-3.52, 14.04, 9.16], [-1.69, 1.26, 9.26], [-9.9, 8.54, 10.57], [-4.79, 6.63, 10.69], [-7.11, 6.44, 10.65], [-3.52, 10.95, 10.84], [-4.57, 12.97, 10.91], [1.52, 8.64, 10.92], [-2.58, 6.34, 10.97], [1.0, 10.86, 11.14], [-1.32, 10.67, 11.14], [3.8, 8.72, 11.23], [-4.38, 16.06, 12.53], [-2.58, 3.24, 12.61], [-5.12, 5.59, 12.62], [-3.53, 13.9, 12.69], [-7.44, 5.68, 12.77], [-1.33, 1.36, 12.77], [-0.99, 12.11, 12.86], [-8.31, 7.84, 12.93], [-2.19, 9.45, 12.94], [1.33, 12.02, 13.02], [-5.25, 8.64, 14.33], [-1.73, 4.46, 14.4], [-5.38, 15.36, 14.41], [0.73, 10.48, 14.56], [-4.58, 6.48, 14.65], [-1.53, 10.8, 14.65], [-3.78, 11.13, 14.73], [-6.84, 6.25, 14.88], [-7.44, 8.5, 14.89], [-3.92, 4.33, 14.97], [-1.33, 0.94, 16.27], [-0.86, 12.16, 16.35], [-3.92, 13.77, 16.36], [-2.06, 9.5, 16.43], [-4.78, 15.92, 16.52], [1.33, 11.6, 16.52], [-8.69, 7.7, 16.6], [-4.05, 7.38, 16.67], [2.58, 9.72, 16.68], [-7.84, 5.54, 16.76], [-3.78, 4.23, 18.07], [-1.73, 10.94, 18.15], [-0.99, 2.12, 18.15], [-6.58, 6.62, 18.31], [1.53, 8.64, 18.39], [-4.58, 12.96, 18.39], [0.47, 10.66, 18.47], [-5.12, 15.17, 18.63], [-4.38, 6.34, 18.63], [-2.33, 13.05, 18.71], [-4.38, 3.1, 19.99], [-8.68, 7.54, 20.07], [-2.09, 9.96, 20.12], [2.6, 9.58, 20.13], [-1.32, 1.31, 20.21], [-7.43, 5.67, 20.25], [-4.03, 7.79, 20.33], [-2.18, 3.52, 20.36], [-5.23, 5.12, 20.4], [-4.75, 16.32, 20.5], [-2.27, 13.07, 21.87], [1.32, 8.84, 21.85], [0.7, 11.07, 21.82], [-2.18, 6.22, 22.09], [-1.53, 10.92, 22.17], [-4.54, 6.46, 22.14], [-6.75, 6.78, 22.14], [-0.68, 1.98, 22.24], [-4.38, 12.83, 22.61], [-0.89, 8.75, 22.42], [-7.28, 5.29, 23.72], [-3.91, 7.99, 23.49], [2.37, 9.55, 23.54], [-4.98, 5.29, 24.11], [1.36, 11.6, 23.93], [-4.82, 16.05, 23.95], [-2.64, 3.42, 23.68], [-0.84, 11.84, 24.01], [-3.28, 14.01, 24.44], [-1.77, 1.33, 23.99], [-8.73, 13.11, 46.8], [-0.38, 8.44, 46.1], [3.76, 9.85, 46.03], [-0.9, 3.11, 46.66], [-3.66, 5.12, 44.61], [2.85, 5.88, 44.63], [-1.23, 4.41, 44.59], [0.22, 6.5, 44.45], [-0.63, 2.98, 42.6], [-4.33, 6.62, 42.49], [-0.22, 8.01, 42.49], [-8.98, 13.02, 42.45], [0.38, 6.56, 40.56], [-1.27, 4.44, 40.49], [2.82, 5.84, 40.49], [-3.89, 5.06, 40.41], [-8.8, 13.04, 38.54], [-10.45, 10.91, 38.46], [-4.32, 6.55, 38.46], [-0.85, 2.89, 38.38], [-3.73, 5.11, 36.51], [2.77, 5.87, 36.44], [-1.28, 4.38, 36.44], [0.16, 6.49, 36.36], [-0.69, 2.95, 34.49], [-4.37, 6.58, 34.41], [-10.47, 10.86, 34.41], [-9.02, 12.96, 34.33], [0.32, 6.54, 32.46], [-1.33, 4.41, 32.38], [2.76, 5.81, 32.38], [4.2, 7.92, 32.31], [-8.79, 12.97, 30.53], [-0.33, 8.02, 30.37], [-4.37, 6.51, 30.27], [-0.91, 2.88, 30.27], [-3.81, 5.07, 28.22], [2.75, 5.77, 28.47], [-1.34, 4.34, 28.26], [0.16, 6.36, 28.35], [-0.66, 3.02, 26.27], [3.73, 9.81, 27.17], [-0.07, 7.78, 26.38], [-9.01, 13.0, 26.36], [-6.7, 7.35, 46.8], [1.66, 2.67, 46.1], [-6.42, 12.73, 46.03], [-4.97, 14.64, 46.66], [4.49, 8.0, 44.61], [-7.34, 8.76, 44.63], [-5.3, 15.93, 44.59], [-9.96, 9.38, 44.45], [-4.71, 14.51, 42.6], [3.82, 9.5, 42.49], [-10.4, 10.89, 42.49], [-6.95, 7.25, 42.45], [-9.81, 9.45, 40.56], [-5.34, 15.96, 40.49], [-7.36, 8.72, 40.49], [4.26, 7.94, 40.41], [-6.77, 7.28, 38.54], [-2.3, 13.79, 38.46], [3.82, 9.43, 38.46], [-4.92, 14.42, 38.38], [4.42, 7.99, 36.51], [-7.41, 8.75, 36.44], [-5.36, 15.91, 36.44], [-10.03, 9.37, 36.36], [-4.76, 14.47, 34.49], [3.78, 9.46, 34.41], [-2.32, 13.74, 34.41], [-6.99, 7.2, 34.33], [-9.87, 9.42, 32.46], [-5.4, 15.94, 32.38], [-7.43, 8.7, 32.38], [-5.98, 10.8, 32.31], [-6.81, 7.25, 30.39], [-10.48, 10.89, 30.31], [3.68, 9.5, 30.49], [-4.91, 14.35, 30.36], [4.37, 7.91, 28.71], [-7.45, 8.67, 28.25], [-5.4, 16.07, 28.66], [-10.03, 9.42, 28.17], [-5.16, 14.98, 26.6], [-6.29, 12.69, 26.44], [-10.47, 11.0, 26.19], [-7.2, 7.26, 26.03], [1.45, 10.23, 46.8], [-2.41, 14.2, 46.1], [-4.39, 6.97, 46.03], [-2.94, 8.88, 46.66], [-5.7, 10.88, 44.61], [0.81, 11.64, 44.63], [-3.26, 10.17, 44.59], [-1.81, 12.26, 44.45], [-2.67, 8.75, 42.6], [-6.36, 12.38, 42.49], [-2.26, 13.77, 42.49], [1.2, 10.13, 42.45], [-1.66, 12.33, 40.56], [-3.31, 10.2, 40.49], [0.78, 11.6, 40.49], [-5.92, 10.82, 40.41], [1.38, 10.16, 38.54], [-0.27, 8.03, 38.46], [-6.36, 12.31, 38.46], [-2.88, 8.65, 38.38], [-5.76, 10.88, 36.51], [0.74, 11.63, 36.44], [-3.32, 10.15, 36.44], [-1.88, 12.25, 36.36], [-2.72, 8.71, 34.49], [-6.41, 12.34, 34.41], [-0.28, 7.98, 34.41], [1.16, 10.08, 34.33], [-1.72, 12.31, 32.46], [-3.37, 10.18, 32.38], [0.72, 11.58, 32.38], [-3.95, 5.04, 32.31], [1.25, 10.2, 30.43], [-2.3, 13.71, 30.25], [-6.36, 12.25, 30.31], [-2.94, 8.63, 30.26], [-5.76, 10.82, 28.28], [0.57, 11.64, 28.27], [-3.3, 10.08, 28.25], [-2.05, 12.29, 27.97], [-2.67, 8.63, 26.34], [-4.64, 6.46, 26.01], [-2.93, 14.14, 26.22], [1.24, 9.93, 26.38]], "largest_force_eV_per_A": 0.033}, "notes_on_the_results": {"warnings": ["The joined cell has rearranged, moving an atom of O in Y₂O₃ by 1.7 Å, and another search could end elsewhere."]}, "run_times": ["structure search with the learned potential PET-MAD and D3 (332 atoms): 995 s on 16 vCPUs (AMD EPYC).", "r²SCAN+rVV10 potentials and edges of a bulk crystal in our DFT code, 2 runs (4 to 40 atoms): 4 to 9 s each on 16 vCPUs (AMD EPYC).", "HSE06 band edges of a bulk crystal in our DFT code (40 atoms): 12 s on 60 vCPUs (AMD EPYC).", "HSE06 band edges of a bulk crystal in our DFT code (4 atoms): 7 s on 16 vCPUs (AMD EPYC).", "r²SCAN+rVV10 relaxation of a slab in our DFT code, 6 runs (132 to 332 atoms): 220 to 4,279 s each on 16 vCPUs (AMD EPYC, Intel Xeon).", "r²SCAN+rVV10 single point of a slab in our DFT code, 5 runs (132 to 332 atoms): 121 to 1,025 s each on 16 vCPUs (AMD EPYC, Intel Xeon)."]}